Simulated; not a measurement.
{"material": "F-43m SiGe(110) on P-3m1 SrMg₂As₂(0001)", "family": "junctions of semiconductors and insulators", "design": {"substrate": "SrMg2As2", "film": "SiGe", "fit": 1}, "method": "One abrupt interface between two stoichiometric slabs in vacuum, at 0 K, with the film strained to the substrate. Indices are on the axes of each space group's standard setting. Each crystal was relaxed beforehand in r²SCAN+rVV10 in VASP. The learned potential PET-MAD ranked its faces and endings, and with D3 chose the arrangement, and but for magnetic metals and some other magnets set the film's thinning and inner displacements and each slab's far face, which DFT holds as they are. r²SCAN+rVV10 in our DFT code (PAW, 480 eV, dipole correction) relaxed up to 6 Å on each side of the interface, and the same atoms of each slab alone, for up to three pairs of endings. The values are those of the pair with the highest work of separation less the cost of its two cuts, which is the potential's less what the bare slabs gain in DFT. Band edges are those of the unstrained bulk crystals in HSE06, plus any spin–orbit shift from r²SCAN in VASP, lined up by the atoms' potentials in each slab's middle, and followed to the interface along any field there.", "check_against_measurements": {"summary": "The valence offsets were compared with published measurements on 103 pairs, whatever face was measured, and the conduction offsets on 40, many of them derived from measured gaps. They were 0.91 and 0.93 eV off (root mean square). Half of the valence offsets were within 0.38 eV, but 19 missed by over 1 eV, and the worst by 3.9 eV. Sorted afterwards, those with a face that is said to be made neutral by a partly filled plane, or with a warning of a field, did no better than predicting no change, and those with a gap of over 6 eV were about 1.2 eV off. The work and the dipole are unchecked. About a fifth of the library was added after this comparison: most of its magnets, ordered alloys and semimetals, every crystal of over 24 atoms, and those with Pr, Nd or a noble gas.", "properties": {"valence offset": {"bar": "missed, with a mean error in a change of 0.92 eV, against a bar of 0.35 and 1.76 for predicting no change", "least_change_taken_as_resolved": "0.95 eV"}, "conduction offset": {"bar": "missed, with a mean error in a change of 0.70 eV, against a bar of 0.35 and 1.42 for predicting no change", "least_change_taken_as_resolved": "0.95 eV"}}}, "known_limit": "Our DFT code often warns that a k-mesh, which is shifted off Γ, lacks the crystal's symmetry. For 107 bulk crystals with that warning, the HSE06 gaps were within 0.1 eV of VASP's. Its effect on the slabs is untested.", "warnings": ["Nothing tests how far the two crystals would react in time, or whether this interface could be grown. Other faces, endings or oxygen contents can give very different values."], "caution": "Some of these results are doubtful; see the notes after them.", "substrate": {"formula": "SrMg2As2", "space_group": "P-3m1", "lattice_lengths_A": [4.402, 4.402, 7.389], "face": "(0001)", "cells_in_the_ending": 1, "outer_planes_before_relaxing": "Mg, As at 0.8 Å, Sr at 2.7 Å", "on_the_relaxed_bare_face": "each element's outermost atom lies at a depth of 0.0 Å for Mg, 0.6 Å for As and 2.6 Å for Sr", "hse06_gap_eV": 1.86, "r2scan_rvv10_gap_without_spin_orbit_coupling_eV": 1.7, "spin_orbit_coupling_included": true, "bare_ionisation_energy_eV": 4.19, "bare_electron_affinity_eV": 2.33}, "film": {"formula": "SiGe", "space_group": "F-43m", "lattice_lengths_A": [5.53, 5.53, 5.53], "face": "(110)", "cells_in_the_ending": 1, "outer_planes_before_relaxing": "SiGe, SiGe at 2.0 Å", "on_the_relaxed_bare_face": "each element's outermost atom lies at a depth of 0.0 Å for Ge and 0.8 Å for Si", "note": "The lattice lengths are the unstrained crystal's, and the bare levels the strained film's.", "hse06_gap_eV": 1.01, "r2scan_rvv10_gap_without_spin_orbit_coupling_eV": 0.72, "spin_orbit_coupling_included": true, "bare_ionisation_energy_eV": 5.14, "bare_electron_affinity_eV": 4.13}, "fit": "4 cells of SiGe(110) on 5 of SrMg₂As₂(0001), with [1-10] along [1-100], in 83.9 Å² and 179 atoms; the film is strained by −0.5% and −2.5% in the plane and +0.9% along its normal", "values": {"valence_offset_eV": 0.55, "conduction_offset_eV": -0.3, "work_of_separation_J_per_m2": 0.92, "shortest_distance_across_A": 2.46, "interface_dipole_eV": 1.51, "alignment": "straddling (type I), with the lower conduction edge in SiGe and the higher valence edge in SiGe"}, "standard_errors": {}, "definitions": {"valence_offset_eV": "The film's valence edge less the substrate's.", "conduction_offset_eV": "The film's conduction edge less the substrate's.", "work_of_separation_J_per_m2": "The energy to part the interface into two relaxed slabs, with the film still strained.", "shortest_distance_across_A": "The shortest distance between an atom of the substrate and one of the film.", "interface_dipole_eV": "How far joining raises the film's levels against the substrate's, from where a common vacuum level puts them."}, "search": ["the learned potential PET-MAD, with D3's dispersion, relaxed 32 placings, and has a work of separation of 1.00 J/m² for this one", "SrMg₂As₂ ends, before relaxing and in one cell of its face, in Mg, As at 0.8 Å, Sr at 2.7 Å", "SiGe ends, before relaxing and in one cell of its face, in SiGe, SiGe at 2.0 Å", "the far face of SiGe, away from the interface, is capped with hydrogen, which the count of atoms includes"], "other_endings": [], "bonding": "shortest distance across 2.46 Å (Si–As, the film's atom first); contacts within 1.17 times their covalent radii and 0.7 Å of both atoms' shortest: Si–As 2.4 per nm² at 2.46–2.51 Å, Ge–Mg 4.8 per nm² at 2.55–2.82 Å, Si–Mg 1.2 per nm² at 2.61 Å", "structure": {"cell_A": [[0.0, 7.624, 0.0], [-11.005, -3.812, 0.0], [0.0, 0.0, 60.48]], "symbols": "Mg As Sr As Mg Mg As Sr As Mg Mg As Sr As Mg Mg As Sr As Mg Mg As Sr As Mg Mg As Sr As Mg Mg As Sr As Mg Mg As Sr As Mg Mg As Sr As Mg Mg As Sr As Mg Mg As Sr As Mg Mg As Sr As Mg Mg As Sr As Mg Mg As Sr As Mg Mg As Sr As Mg Ge Si Ge Si Ge Si Ge Si Ge Si Ge Si Ge Si Ge Si Ge Si Ge Si Ge Si Ge Si H H Ge Si Ge Si Ge Si Ge Si Ge Si Ge Si Ge Si Ge Si Ge Si Ge Si Ge Si Ge Si H H Ge Si Ge Si Ge Si Ge Si Ge Si Ge Si Ge Si Ge Si Ge Si Ge Si Ge Si Ge Si H H Ge Si Ge Si Ge Si Ge Si Ge Si Ge Si Ge Si Ge Si Ge Si Ge Si Ge Si Ge Si H H", "substrate_atoms": 75, "positions_from_the_learned_potential_A": [[-6.61, 1.27, 7.56], [-8.81, 2.54, 8.15], [-8.8, 0.0, 10.16], [-6.6, 1.27, 12.08], [-8.8, 2.54, 12.89], [-6.6, 1.27, 14.79], [-8.8, 2.54, 15.59], [-8.8, -0.0, 17.53], [-6.6, 1.27, 19.47], [-8.8, 2.54, 20.28], [-6.6, 1.27, 22.17], [-8.82, 2.56, 22.96], [-8.79, 0.04, 24.85], [-6.66, 1.28, 26.53], [-8.94, 2.24, 27.84], [-2.21, 1.27, 7.56], [-4.4, 2.54, 8.15], [-4.4, 0.0, 10.16], [-2.2, 1.27, 12.08], [-4.4, 2.54, 12.89], [-2.2, 1.27, 14.79], [-4.4, 2.54, 15.59], [-4.4, -0.0, 17.53], [-2.2, 1.27, 19.47], [-4.4, 2.54, 20.28], [-2.2, 1.27, 22.17], [-4.39, 2.54, 22.95], [-4.4, 0.02, 24.91], [-2.35, 1.25, 27.4], [-4.71, 2.66, 27.73], [-4.41, 5.09, 7.56], [-6.61, -1.27, 8.15], [-6.6, 3.82, 10.16], [-4.4, 5.08, 12.08], [-6.6, -1.27, 12.89], [-4.4, 5.08, 14.79], [-6.6, -1.27, 15.59], [-6.6, 3.81, 17.53], [-4.4, 5.08, 19.47], [-6.6, -1.27, 20.28], [-4.4, 5.08, 22.17], [-6.61, -1.28, 22.96], [-6.61, 3.81, 24.91], [-4.38, 5.06, 26.63], [-6.35, -1.12, 27.51], [-8.81, -2.54, 7.56], [-0.0, 2.54, 8.15], [-11.0, -3.81, 10.16], [-8.8, -2.54, 12.08], [-0.0, 2.54, 12.89], [-8.8, -2.54, 14.79], [-0.0, 2.54, 15.59], [0.0, 0.0, 17.53], [-8.8, -2.54, 19.47], [-0.0, 2.54, 20.28], [-8.8, -2.54, 22.17], [-0.0, 2.51, 23.0], [-0.0, 7.59, 24.98], [-8.68, -2.63, 27.58], [-10.88, -1.1, 27.75], [-0.0, 5.09, 7.56], [-2.2, 6.36, 8.15], [-2.2, 3.82, 10.16], [-0.0, 5.08, 12.08], [-2.2, 6.35, 12.89], [-0.0, 5.08, 14.79], [-2.2, 6.35, 15.59], [-2.2, 3.81, 17.53], [-0.0, 5.08, 19.47], [-2.2, 6.35, 20.28], [-0.0, 5.08, 22.17], [-2.19, 6.37, 22.98], [-2.23, 3.79, 24.91], [-0.02, 5.04, 26.55], [-2.23, 6.12, 27.66], [-3.56, 1.24, 51.68], [-4.94, -0.67, 51.69], [-6.29, 3.14, 49.73], [-2.19, 1.24, 49.73], [-3.54, 1.23, 47.76], [-4.94, 3.14, 47.76], [-6.29, 3.14, 45.79], [-2.19, 1.23, 45.79], [-3.54, 1.23, 43.82], [-4.94, 3.14, 43.82], [-0.79, 3.14, 41.85], [-2.19, 1.23, 41.85], [-3.54, 1.23, 39.88], [-4.94, 3.14, 39.88], [-6.29, 3.14, 37.9], [-2.19, 1.23, 37.9], [-3.54, 1.23, 35.93], [-4.94, 3.14, 35.93], [-6.25, 3.14, 33.95], [-2.25, 1.23, 33.87], [-3.53, 1.23, 31.78], [-4.96, 3.14, 31.92], [-6.23, 3.1, 29.92], [-1.95, 1.23, 29.81], [-2.65, 1.24, 52.92], [-5.83, -0.66, 52.88], [-9.06, -2.57, 51.68], [-10.44, 3.15, 51.69], [-0.79, 3.14, 49.73], [-7.69, -2.58, 49.73], [-9.04, -2.58, 47.76], [-10.44, -0.67, 47.76], [-0.79, 3.14, 45.79], [-7.69, -2.58, 45.79], [-9.04, -2.58, 43.82], [-10.44, -0.67, 43.82], [-6.29, -0.67, 41.85], [-7.69, -2.58, 41.85], [-9.04, -2.58, 39.88], [-10.44, -0.67, 39.88], [-0.79, 3.14, 37.9], [-7.69, -2.58, 37.9], [-9.04, -2.58, 35.93], [-10.44, -0.67, 35.93], [-0.81, 3.12, 33.98], [-7.69, -2.59, 33.91], [-9.04, -2.61, 31.9], [-10.4, -0.69, 32.07], [-0.7, 3.22, 30.13], [-7.69, -2.61, 29.84], [-8.15, -2.57, 52.92], [-0.33, 6.96, 52.88], [-3.56, 5.05, 51.68], [-4.94, 3.15, 51.69], [-6.29, -0.67, 49.73], [-2.19, 5.05, 49.73], [-3.54, 5.05, 47.76], [-4.94, -0.67, 47.76], [-6.29, -0.67, 45.79], [-2.19, 5.04, 45.79], [-3.54, 5.04, 43.82], [-4.94, -0.67, 43.82], [-0.79, 6.95, 41.85], [-2.19, 5.04, 41.85], [-3.54, 5.04, 39.88], [-4.94, -0.67, 39.88], [-6.29, -0.67, 37.9], [-2.19, 5.04, 37.9], [-3.54, 5.04, 35.93], [-4.94, -0.67, 35.93], [-6.29, -0.67, 33.97], [-2.21, 5.05, 33.96], [-3.58, 5.07, 32.0], [-4.99, -0.65, 31.95], [-6.38, -0.61, 30.06], [-1.97, 5.16, 30.26], [-2.65, 5.05, 52.92], [-5.83, 3.15, 52.88], [-9.06, 1.24, 51.68], [-10.44, -0.67, 51.69], [-0.79, 6.95, 49.73], [-7.69, 1.24, 49.73], [-9.04, 1.23, 47.76], [-10.44, 3.14, 47.76], [-0.79, 6.95, 45.79], [-7.69, 1.23, 45.79], [-9.04, 1.23, 43.82], [-10.44, 3.14, 43.82], [-6.29, 3.14, 41.85], [-7.69, 1.23, 41.85], [-9.04, 1.23, 39.88], [-10.44, 3.14, 39.88], [-0.79, 6.95, 37.9], [-7.69, 1.23, 37.9], [-9.04, 1.23, 35.93], [-10.44, 3.14, 35.93], [-0.82, 6.97, 33.98], [-7.68, 1.25, 33.99], [-9.04, 1.25, 32.07], [-10.47, 3.12, 32.03], [-0.45, 6.96, 29.86], [-7.79, 1.29, 30.06], [-8.15, 1.24, 52.92], [-0.33, 3.15, 52.88]], "relaxed_positions_A": [[-6.61, 1.27, 7.56], [-8.81, 2.54, 8.15], [-8.8, 0.0, 10.16], [-6.6, 1.27, 12.08], [-8.8, 2.54, 12.89], [-6.6, 1.27, 14.79], [-8.8, 2.54, 15.59], [-8.8, 0.0, 17.53], [-6.6, 1.27, 19.47], [-8.8, 2.54, 20.28], [-6.6, 1.27, 22.17], [-8.8, 2.56, 22.98], [-8.78, 0.03, 24.83], [-6.63, 1.26, 26.6], [-8.99, 2.24, 27.74], [-2.21, 1.27, 7.56], [-4.4, 2.54, 8.15], [-4.4, 0.0, 10.16], [-2.2, 1.27, 12.08], [-4.4, 2.54, 12.89], [-2.2, 1.27, 14.79], [-4.4, 2.54, 15.59], [-4.4, 0.0, 17.53], [-2.2, 1.27, 19.47], [-4.4, 2.54, 20.28], [-2.2, 1.27, 22.17], [-4.4, 2.54, 22.98], [-4.38, 0.0, 24.93], [-2.32, 1.28, 27.4], [-4.67, 2.62, 27.77], [-4.41, 5.09, 7.56], [-6.61, -1.27, 8.15], [-6.6, 3.82, 10.16], [-4.4, 5.08, 12.08], [-6.6, -1.27, 12.89], [-4.4, 5.08, 14.79], [-6.6, -1.27, 15.59], [-6.6, 3.81, 17.53], [-4.4, 5.08, 19.47], [-6.6, -1.27, 20.28], [-4.4, 5.08, 22.17], [-6.6, -1.28, 22.98], [-6.58, 3.81, 24.95], [-4.34, 5.08, 26.84], [-6.42, -1.14, 27.54], [-8.81, -2.54, 7.56], [-0.0, 2.54, 8.15], [-11.0, -3.81, 10.16], [-8.8, -2.54, 12.08], [0.0, 2.54, 12.89], [-8.8, -2.54, 14.79], [0.0, 2.54, 15.59], [0.0, 0.0, 17.53], [-8.8, -2.54, 19.47], [0.0, 2.54, 20.28], [-8.8, -2.54, 22.17], [-0.0, 2.51, 23.0], [0.01, 7.6, 24.94], [-8.69, -2.64, 27.44], [-10.87, -1.06, 27.71], [-0.0, 5.09, 7.56], [-2.2, 6.36, 8.15], [-2.2, 3.82, 10.16], [0.0, 5.08, 12.08], [-2.2, 6.35, 12.89], [0.0, 5.08, 14.79], [-2.2, 6.35, 15.59], [-2.2, 3.81, 17.53], [0.0, 5.08, 19.47], [-2.2, 6.35, 20.28], [0.0, 5.08, 22.17], [-2.2, 6.36, 22.99], [-2.25, 3.79, 24.92], [-0.01, 5.04, 26.46], [-2.1, 6.17, 27.65], [-3.59, 1.24, 51.65], [-4.96, -0.66, 51.67], [-6.32, 3.15, 49.71], [-2.22, 1.24, 49.71], [-3.57, 1.24, 47.74], [-4.97, 3.15, 47.74], [-6.32, 3.14, 45.77], [-2.22, 1.24, 45.77], [-3.57, 1.24, 43.8], [-4.97, 3.14, 43.8], [-0.82, 3.14, 41.83], [-2.22, 1.24, 41.83], [-3.57, 1.24, 39.85], [-4.97, 3.14, 39.85], [-6.32, 3.14, 37.88], [-2.22, 1.24, 37.88], [-3.57, 1.24, 35.91], [-4.97, 3.14, 35.91], [-6.28, 3.15, 33.94], [-2.28, 1.24, 33.86], [-3.59, 1.25, 31.78], [-5.01, 3.16, 31.92], [-6.26, 3.05, 29.92], [-2.02, 1.31, 29.89], [-2.67, 1.25, 52.89], [-5.86, -0.66, 52.86], [-9.09, -2.57, 51.65], [-10.47, 3.15, 51.67], [-0.81, 3.15, 49.71], [-7.72, -2.57, 49.71], [-9.07, -2.57, 47.74], [-10.47, -0.67, 47.74], [-0.82, 3.14, 45.77], [-7.72, -2.58, 45.77], [-9.07, -2.58, 43.8], [-10.47, -0.67, 43.8], [-6.32, -0.67, 41.83], [-7.72, -2.58, 41.83], [-9.07, -2.58, 39.85], [-10.47, -0.67, 39.85], [-0.82, 3.14, 37.88], [-7.72, -2.58, 37.88], [-9.07, -2.58, 35.91], [-10.47, -0.67, 35.91], [-0.83, 3.12, 33.95], [-7.73, -2.6, 33.88], [-9.06, -2.62, 31.84], [-10.41, -0.68, 32.04], [-0.69, 3.27, 30.07], [-7.74, -2.72, 29.7], [-8.18, -2.57, 52.89], [-0.36, 6.96, 52.86], [-3.59, 5.06, 51.65], [-4.96, 3.15, 51.67], [-6.32, -0.67, 49.71], [-2.22, 5.05, 49.71], [-3.57, 5.05, 47.74], [-4.97, -0.67, 47.74], [-6.32, -0.67, 45.77], [-2.22, 5.05, 45.77], [-3.57, 5.05, 43.8], [-4.97, -0.67, 43.8], [-0.82, 6.96, 41.83], [-2.22, 5.05, 41.83], [-3.57, 5.05, 39.85], [-4.97, -0.67, 39.85], [-6.32, -0.67, 37.88], [-2.22, 5.05, 37.88], [-3.57, 5.05, 35.91], [-4.97, -0.67, 35.91], [-6.34, -0.67, 33.96], [-2.22, 5.05, 33.94], [-3.63, 5.09, 31.98], [-5.04, -0.64, 31.95], [-6.66, -0.65, 30.22], [-1.81, 5.26, 30.48], [-2.67, 5.06, 52.89], [-5.86, 3.15, 52.86], [-9.09, 1.24, 51.65], [-10.47, -0.66, 51.67], [-0.81, 6.96, 49.71], [-7.72, 1.24, 49.71], [-9.07, 1.24, 47.74], [-10.47, 3.15, 47.74], [-0.82, 6.96, 45.77], [-7.72, 1.24, 45.77], [-9.07, 1.24, 43.8], [-10.47, 3.14, 43.8], [-6.32, 3.14, 41.83], [-7.72, 1.24, 41.83], [-9.07, 1.24, 39.85], [-10.47, 3.14, 39.85], [-0.82, 6.96, 37.88], [-7.72, 1.24, 37.88], [-9.07, 1.24, 35.91], [-10.47, 3.14, 35.91], [-0.84, 6.98, 33.96], [-7.69, 1.26, 33.98], [-9.02, 1.23, 32.05], [-10.51, 3.05, 31.99], [-0.47, 7.09, 29.76], [-7.92, 1.31, 29.93], [-8.18, 1.25, 52.89], [-0.36, 3.15, 52.86]], "largest_force_eV_per_A": 0.078}, "notes_on_the_results": {"warnings": ["Alone, the slab of SiGe has states deep in its gap, as a face that isn't fully reconstructed does. Its bare levels, the dipole and the work may therefore be far from a real surface's, and so may the line-up where the crystals hardly bond."]}, "run_times": ["structure search with the learned potential PET-MAD and D3 (179 atoms): 400 s on 16 vCPUs (AMD EPYC).", "r²SCAN+rVV10 potentials and edges of a bulk crystal in our DFT code, 2 runs (2 to 5 atoms): 3 to 5 s each on 16 vCPUs (AMD EPYC).", "HSE06 band edges of a bulk crystal in our DFT code, 2 runs (2 to 5 atoms): 4 to 12 s each on 16 vCPUs (AMD EPYC).", "r²SCAN+rVV10 relaxation of a slab in our DFT code, 3 runs (75 to 179 atoms): 42 to 624 s each on 16 vCPUs (AMD EPYC).", "r²SCAN+rVV10 single point of a slab in our DFT code, 3 runs (75 to 179 atoms): 51 to 259 s each on 16 vCPUs (AMD EPYC)."]}